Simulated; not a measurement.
{"property": "cleavage with guests", "host": "Ag", "host_structure": "fcc", "plane": "(1 1 1)", "guest": "Cu on Ag sites", "coverage": "3.42 per nm², which is 1 in 4 of the plane's own cells", "series": ["The cleavage of fcc Ag on (1 1 1), with guests on Ag sites, 1 in 4 cells", "The cleavage of fcc Ag on (1 1 1), with Cu on Ag sites"], "definition": "The guests lie in an ordered sheet at the cut. The work of separation is the energy to part the crystal at a cut, per unit area, and so is the sum of the two new faces' energies. The rigid one moves the two sides apart with no atom relaxed, and the traction is its slope with the opening. The relaxed work's change for each guest is the guest's energy on the new face less that in the crystal, which is the segregation energy in Rice and Wang's theory of embrittlement. A negative one weakens the crystal. The number of guests is fixed, as in a fast fracture, and every cell is neutral. The relaxed work takes them from their lowest form in the crystal to their lowest on a face, and the rigid one parts the crystal as it has relaxed around them. The rigid values are those of one cut. The cut one layer further along, or one that leaves the guests on the other half, can be weaker. Other defects of the same atoms in the crystal, such as an interstitial guest beside a vacancy, weren't searched, and may be lower. The z axis is the plane's normal, so a slab's upper face is (1 1 1).", "method": "r²SCAN in VASP 6.6.1 (a patched build), on 28 sites that are 16.6 Å thick, in a cell of 5.81 × 5.81 Å at 60°, with about 12.5 Å of vacuum once they're apart. The learned potential PET-MAD ranked the plane's cuts, of which r²SCAN's lowest was taken, and searched the clean faces for a reconstruction in this cell. It then relaxed the guest from the faces' outermost Ag sites, and from each sort of Ag site in the crystal, in 22 relaxations. r²SCAN relaxed the lowest forms, and every value and structure here is DFT's. In the crystal the plane's lattice and the cell's lean were held, and its height relaxed on the coarser mesh, so the traction at no opening isn't quite zero. The guest was given no moment of its own in its relaxations. Proposed forms in which a layer peels off, or a whole dense plane of a clean face slides onto other sites, were left out, since in a metastable crystal they begin another phase. The slab's middle, with 4 of its atoms, was held as in the crystal. The rest was relaxed on 27 k-points, and the energy is on 81 k-points, with Methfessel–Paxton smearing of 0.3 eV and, where its faces differ, a dipole correction. A relaxation had that only if the slab has a gap and its two vacuum levels differ by over 1 eV. The closed cell has the same points in the plane, and its cut was opened by lengthening its third vector, with fewer points along that as it opens, which can move the curve's tail by up to 3% of the work. All values are from plane waves to 600 eV and the PAW datasets Ag_sv_GW and Cu_GW. Stresses were corrected for the basis's Pulay stress. The clean cells were run without spin. PBEsol, RPBE and r²SCAN+rVV10 repeated the key energies, and the traction at r²SCAN's peak, as single points on its structures, strained to their own lattices, but for r²SCAN+rVV10, which is on r²SCAN's. The other functionals had the starting moments of r²SCAN's magnetic states, and tried no others. Bader's charges are from critic2. Neighbours are listed out to 3.54 Å, or to 1.22 times the nearest one's distance if that is more, and gaps are those on the k-mesh. There is no spin–orbit coupling, zero-point motion or temperature.", "known_errors": "On the cases calculated so far, the main method missed its check against published measurements, most of them taken from abstracts or at second hand: against solutes' measured enthalpies of segregation to elements' surfaces, the sign was right in 63 of 69. The size was off by 85% (0.33 eV) at the median of 30, and typically 1.7 times the measured one, and the order was right in 87% of the pairs whose measurements differ by over 30%. In a few tests, a finer k-mesh, a thicker slab or single points in a second code, our DFT code, moved a guest's change in the relaxed work by about 0.01 eV, or under 1% of its cell's work. A harder search of 9 random cases moved none by over 0.01 eV. Those forms are included, but a face, or a guest on a site, may have a lower one too. The changes in the rigid work and the traction depend far more on the guest's form, and on how it lies to the cut: with N in AlN, two equally low forms give the first as 0.0 and −1.0 eV. ", "change_in_the_relaxed_work_eV_per_guest": {"r2SCAN": 0.15, "PBEsol": 0.15, "RPBE": 0.14, "r2SCAN+rVV10": 0.14}, "agreement_on_that_change": "The methods agree on the sign. They span 0.01 eV, or 7% of their mean size.", "change_in_the_relaxed_work_percent": {"r2SCAN": 4.4, "PBEsol": 4.1, "RPBE": 6.3, "r2SCAN+rVV10": 3.3}, "change_in_the_rigid_work_eV_per_guest": {"r2SCAN": 0.21, "PBEsol": 0.21, "RPBE": 0.19, "r2SCAN+rVV10": 0.2}, "change_in_the_peak_traction_percent": {"r2SCAN": 7.2, "PBEsol": 6.1, "RPBE": 8.3, "r2SCAN+rVV10": 6.0}, "agreement_on_the_traction's_change": "The methods agree on the sign. They span 2.3 percentage points, or 33% of their mean size.", "relaxed_work_of_separation_J_per_m2": {"with_guests": {"r2SCAN": 1.954, "PBEsol": 2.14, "RPBE": 1.216, "r2SCAN+rVV10": 2.47}, "clean": {"r2SCAN": 1.872, "PBEsol": 2.06, "RPBE": 1.144, "r2SCAN+rVV10": 2.39}}, "peak_traction_GPa": {"with_guests": {"r2SCAN": 13.1, "PBEsol": 15.2, "RPBE": 9.44, "r2SCAN+rVV10": 14.8}, "clean": {"r2SCAN": 12.2, "PBEsol": 14.3, "RPBE": 8.72, "r2SCAN+rVV10": 14.0}}, "cut": {"bonds_broken_in_the_cell": "12 Ag–Ag of 2.90 Å", "outermost_atoms": "4 Ag on both faces", "gap_between_its_atomic_planes_ang": 2.37}, "perfect_crystal_r2SCAN": {"space_group": "Fm-3m (225)", "conventional_cell_to_which_the_indices_refer": {"a_ang": 4.106}, "atoms": [{"element": "Ag", "neighbours_ang": "12 Ag at 2.903", "bader_charge_e": 0.0}]}, "guest_in_the_crystal_r2SCAN": {"distance_from_the_cut's_middle_ang": 1.15, "neighbours_ang": "6 Ag at 2.829, 6 Ag at 2.903", "bader_charge_e": 0.1, "expansion_along_the_normal_ang": -0.12, "starts_on_the_coarser_mesh": [{"start": "one of the search's", "ended": "as the one given"}], "structure": {"cell_ang": [[5.807, 0.0, 0.0], [2.903, 5.029, 0.0], [-2.903, -1.676, 16.477]], "atoms_ang": ["Ag 1.452 0.838 1.170", "Ag 2.906 1.678 3.508", "Ag 4.355 2.514 5.880", "Ag 5.808 3.353 8.249", "Ag 7.259 4.191 10.634", "Ag 8.729 5.039 13.006", "Ag 2.922 3.342 1.117", "Ag 4.355 4.187 3.508", "Ag 5.808 5.028 5.874", "Ag 7.259 5.865 8.249", "Ag 8.713 6.703 10.615", "Ag 10.162 7.522 13.006", "Ag 11.614 8.381 15.300", "Ag 4.355 0.859 1.117", "Ag 5.804 1.678 3.508", "Ag 7.259 2.516 5.874", "Ag 8.709 3.353 8.249", "Ag 10.162 4.194 10.615", "Ag 11.595 5.039 13.006", "Ag 13.065 5.867 15.300", "Ag 5.789 3.342 1.117", "Ag 7.259 4.191 3.489", "Ag 8.709 5.028 5.874", "Ag 10.162 5.867 8.243", "Ag 11.611 6.703 10.615", "Ag 13.065 7.543 12.953", "Ag 14.517 8.381 15.300", "Cu 10.162 5.867 15.300"]}}, "guest_on_a_face_r2SCAN": {"face": "upper", "height_over_the_host's_outermost_atom_ang": -0.22, "neighbours_ang": "3 Ag at 2.687, 6 Ag at 2.911", "bader_charge_e": 0.06, "work_function_eV": {"upper_face": 4.34, "lower_face": 4.36}, "starts_on_the_coarser_mesh": [{"start": "one of the search's", "ended": "as the one given"}], "structure": {"cell_ang": [[5.807, 0.0, 0.0], [2.903, 5.029, 0.0], [0.0, 0.0, 26.7]], "atoms_ang": ["Ag 1.450 0.838 6.282", "Ag 2.902 1.676 8.636", "Ag 4.353 2.514 10.991", "Ag 5.805 3.353 13.362", "Ag 7.257 4.191 15.743", "Ag 8.714 5.032 18.097", "Ag 2.901 3.353 6.282", "Ag 4.353 4.190 8.636", "Ag 5.805 5.029 10.991", "Ag 7.257 5.867 13.362", "Ag 8.710 6.704 15.732", "Ag 10.160 7.537 18.097", "Ag 11.614 8.380 20.417", "Ag 4.353 0.838 6.282", "Ag 5.805 1.676 8.636", "Ag 7.257 2.514 10.991", "Ag 8.708 3.353 13.362", "Ag 10.160 4.192 15.732", "Ag 11.606 5.032 18.097", "Ag 13.064 5.869 20.417", "Ag 5.805 3.353 6.282", "Ag 7.257 4.191 8.636", "Ag 8.708 5.029 10.991", "Ag 10.160 5.867 13.362", "Ag 11.611 6.704 15.732", "Ag 13.064 7.543 18.074", "Ag 14.514 8.380 20.417", "Cu 10.160 5.867 20.202"]}}, "clean_slab_r2SCAN": {"work_function_eV": 4.35, "largest_move_from_the_crystal's_sites_ang": 0.04}, "rigid_opening_with_guests_r2SCAN": {"columns": ["opening_ang", "energy_J_per_m2", "traction_GPa"], "rows": ["0 | 0.0 | 0.13", "0.25 | 0.161 | 10.7", "0.45 | 0.403 | 13.0", "0.51 | 0.481 | 13.1", "0.65 | 0.662 | 12.7", "0.9 | 0.959 | 11.0", "1.4 | 1.408 | 6.98", "2.2 | 1.779 | 2.82", "apart | 1.994 | –"]}, "rigid_opening_clean_r2SCAN": {"columns": ["opening_ang", "energy_J_per_m2", "traction_GPa"], "rows": ["0 | 0.0 | 0.26", "0.25 | 0.153 | 10.1", "0.45 | 0.381 | 12.1", "0.51 | 0.454 | 12.2", "0.65 | 0.623 | 11.8", "0.9 | 0.9 | 10.3", "1.4 | 1.323 | 6.54", "2.2 | 1.673 | 2.67", "apart | 1.878 | –"]}, "run_times": ["r²SCAN relaxation of the crystal, in VASP (1 atoms): 276 s on 16 vCPUs (AMD EPYC).", "a search of cuts and their faces on the learned potential PET-MAD (7 atoms): 54 s on 16 vCPUs (AMD EPYC).", "r²SCAN relaxation of a slab, in VASP (7 atoms): 271 s on 16 vCPUs (AMD EPYC).", "r²SCAN relaxation of a slab, from a shake, in VASP (7 atoms): 383 s on 16 vCPUs (Intel Xeon).", "a search of faces in a wider cell on the learned potential PET-MAD (28 atoms): 202 s on 16 vCPUs (AMD EPYC).", "r²SCAN relaxation of a slab, in VASP, 2 runs (28 atoms): 519 to 1,339 s each on 32 vCPUs (AMD EPYC).", "r²SCAN relaxation of a slab, from a shake, in VASP (28 atoms): 3,280 s on 32 vCPUs (AMD EPYC).", "a search of a guest's sites on the learned potential PET-MAD (28 atoms): 83 s on 16 vCPUs (AMD EPYC).", "r²SCAN single point of the closed cell, in VASP, 3 runs (28 atoms): 785 to 1,324 s each on 32 vCPUs (AMD EPYC, Intel Xeon).", "r²SCAN single point of a slab, in VASP, 4 runs (28 atoms): 920 to 1,424 s each on 32 vCPUs (AMD EPYC).", "r²SCAN single point of a partly opened cut, in VASP, 14 runs (28 atoms): 963 to 1,655 s each on 32 vCPUs (AMD EPYC, Intel Xeon).", "PBEsol relaxation of the crystal, in VASP (1 atoms): 75 s on 16 vCPUs (AMD EPYC).", "PBEsol single point of the closed cell, in VASP, 2 runs (28 atoms): 376 to 522 s each on 32 vCPUs (AMD EPYC).", "PBEsol single point of a slab, in VASP, 4 runs (28 atoms): 514 to 976 s each on 32 vCPUs (AMD EPYC, Intel Xeon).", "PBEsol single point of a partly opened cut, in VASP, 2 runs (28 atoms): 509 to 1,178 s each on 32 vCPUs (AMD EPYC, Intel Xeon).", "RPBE relaxation of the crystal, in VASP (1 atoms): 79 s on 16 vCPUs (AMD EPYC).", "RPBE single point of the closed cell, in VASP, 2 runs (28 atoms): 450 to 540 s each on 32 vCPUs (AMD EPYC, Intel Xeon).", "RPBE single point of a slab, in VASP, 4 runs (28 atoms): 623 to 1,372 s each on 32 vCPUs (AMD EPYC, Intel Xeon).", "RPBE single point of a partly opened cut, in VASP, 2 runs (28 atoms): 709 to 833 s each on 32 vCPUs (AMD EPYC).", "r²SCAN+rVV10 single point of the closed cell, in VASP, 2 runs (28 atoms): 916 to 1,141 s each on 32 vCPUs (AMD EPYC).", "r²SCAN+rVV10 single point of a slab, in VASP, 4 runs (28 atoms): 683 to 2,768 s each on 32 vCPUs (AMD EPYC, Intel Xeon).", "r²SCAN+rVV10 single point of a partly opened cut, in VASP, 2 runs (28 atoms): 1,053 to 1,078 s each on 32 vCPUs (AMD EPYC, Intel Xeon).", "r²SCAN relaxation of the crystal with its guest, in VASP (28 atoms): 1,401 s on 32 vCPUs (AMD EPYC)."]}